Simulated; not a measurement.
{"series": "Local modes of Al_Ti–N_O in anatase TiO₂, by charge", "what_changes": "the charge", "about": "These values are gathered from the members' own records, and the series may have further members that aren't given here. A pair of members is compared in the methods that have both. The methods disagree on it if two put it in opposite orders, each by more than any stated margin, and it's otherwise too close to tell if one is within that margin. Signs are counted likewise. A percentage is null where the mean size is within the margin. Agreement between methods doesn't show that they're right.", "quantities": [{"quantity": "the harmonic wavenumber of the highest local vibrational mode of the defect's light atoms and their neighbours, in cm⁻¹", "methods_and_checks": ["Plane-wave PAW DFT in VASP, by finite displacements, in cells of 64 to 224 sites. Each method relaxes the defect itself, on one fixed lattice. A mode counts as local only outside the host's phonon bands, so a defect with none may still vibrate faster than one whose mode lies in a gap between them. Another method's value is for the mode that is highest in r²SCAN, though it may not be that method's own highest. It's r²SCAN's value times their ratio, which may be from a smaller cell or fewer k-points. A small v is a vacancy. For modes of heavier atoms, r²SCAN passed a check against 45 measured lines in semiconductors, with none in an oxide. It found no mode for one. Its harmonic values of the rest were 2.0% off on average and 9% at worst, and its changes between defects in one host were 8% off, with the right sign in 269 of the 270 that were over 3%. HSE06 was about 2% off, and PBEsol and RPBE 3 to 4% too low."], "members": [{"member": "+1", "note": "In r²SCAN it lies 30% above the host's phonon bands. The light atom with the largest share is N (50%), which is nearest to O at 1.34 Å and Al at 1.88 Å.", "r²SCAN": 1152.0, "HSE06": 1234.0, "PBEsol": 1181.0, "RPBE": 1130.0}, {"member": "+4", "note": "In r²SCAN it lies 50% above the host's phonon bands. The light atom with the largest share is N (55%), which is nearest to O at 1.26 Å and O at 1.27 Å. Its form may be metastable in r²SCAN.", "r²SCAN": 1325.0, "PBEsol": 1300.0, "RPBE": 1283.0}], "agreement": {"margin": 10.0, "all methods": {"on_each_member's_sign": {"agree": 2, "disagree": 0}, "on_each_pair's_order": {"agree": 1, "disagree": 0}}, "PBEsol against r²SCAN": {"on_each_member's_sign": {"agree": 2, "disagree": 0}, "on_each_pair's_order": {"agree": 1, "disagree": 0}, "mean_difference": 2.0, "mean_absolute_difference_as_percent_of_the_mean_size": 2.2, "mean_absolute_difference_in_changes_between_members_as_percent_of_their_mean_size": 31.2}, "RPBE against r²SCAN": {"on_each_member's_sign": {"agree": 2, "disagree": 0}, "on_each_pair's_order": {"agree": 1, "disagree": 0}, "mean_difference": -32.0, "mean_absolute_difference_as_percent_of_the_mean_size": 2.6, "mean_absolute_difference_in_changes_between_members_as_percent_of_their_mean_size": 11.6}}}]}